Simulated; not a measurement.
{"reaction": "Co(EtCp)2 + HCl → Co(EtCp)Cl + EtCpH", "what": "Protolysis in the gas: the Cl of HCl takes the place of EtCp on Co, and that leaves with its H.", "abbreviations": {"EtCpH": "1-ethylcyclopentadiene, C7H10", "EtCp": "ethylcyclopentadienyl, C7H9"}, "about": "One reaction of two uncharged molecules in the gas. The first is a precursor for atomic layer or chemical vapour deposition, a fragment of one or the product of its earlier exchanges, and the other a co-reactant, etchant, by-product or radical that it may meet. Such reactions run where doses overlap, and are only analogues of those on a surface. The reaction was listed by rule, so the same pair may react faster in another way, and its molecules may never have been made. Each is taken as a monomer, though some, such as BH3 and many of Al's, dimerise. Formulas show which atoms are joined, and no multiple bonds.", "method": {"program": "PySCF 2.15.1, in Gaussian basis sets with density fitting. Elements beyond Kr have scalar-relativistic core potentials, and lighter ones no relativity.", "search": "The learned potential OrbMol-v2 searched each molecule's shapes, conformers and spins. It sought the path from random guesses with the bonds half made, and by drawing the free molecules together, and followed each saddle down on both sides. Isomers of one complex are taken to interconvert freely.", "structures": "The lowest few forms of each molecule and the lowest path's saddles were relaxed in ωB97X-D3(BJ), in def2-TZVP with def2-SVP on C and H. So were that path's intermediates, and the reactants' complex and the deepest one where the potential binds them by over 34 kJ/mol, in one whole spin. That functional also gave the harmonic vibrations (by finite differences), the dipoles, the Mayer bond orders and the Hirshfeld charges, whose free atoms are spherical, spin-restricted Hartree–Fock ones.", "energies": "Single points on those structures in def2-TZVPD, with no counterpoise correction. ωB97M-V is the main method, and each molecule has the spin that is lowest in it. Open shells are unrestricted, and so is a singlet saddle, pair's complex or molecule with a partly filled d shell, where ωB97X-D3(BJ) finds that lower. Those states were tested for stability only in that functional, from which the others start. The d⁰ molecules of Cr, Ru and Os were tested too, unless a doubt says otherwise, but are taken as open shells only where all four functionals prefer that by 8 kJ/mol or more, since exact exchange favours it. Other singlet molecules are restricted and untested. r²SCAN has no exact exchange, and usually puts barriers too low. Spin–orbit coupling is left out, but for the levels of free O, OH and halogen atoms, which are from separate first-order PBE0 runs in our DFT code.", "thermal_terms": "Ideal gases at 1 bar, of rigid rotors with unscaled harmonic vibrations, each in one conformer. The entropy of modes under about 100 cm⁻¹ is damped by Grimme's formula. All the methods share these terms.", "rates": "Transition-state theory from the free reactants over each saddle, with Eckart's tunnelling. That is in series with their meeting, as hard spheres 5 Å across, and with the products' parting, by detailed balance with such a meeting (or for a single product, with its falling apart at kT/h). They're forward rates, in the limit of high pressure, with any complex in a steady state. An error of 10 kJ/mol changes one eightfold at 300 °C. The shared entropies' error can be tenfold too, and isn't in the spread."}, "known_errors": ["Against measurements on small molecules, ωB97M-V missed three of our five marks. Its reaction enthalpies are off by 7 kJ/mol on average (8%) in 27 cases with no transition metal, which passed, and by 20 (24%) in 14 with one, which missed. Its 16 rates of abstraction are off threefold on average, which passed. Its 12 other rates are off twentyfold, and their changes between like cases by 106%, which missed. The worst are its only two of transition metals: Ti(NMe2)4 with NH3 is ten million times too slow, for no known reason, and Fe(CO)4 with H2, which changes spin, 20,000 times too fast. Its 20 activation energies are off by 7 kJ/mol (42%), which missed. In that order CCSD(T), which lacks that Ti case, is off by 6%, 16%, elevenfold, eightfold and 21%. Four more cases have no calculated rate. Nearly all the rates are of silanes and germanes, and none is of Mo, W, Ru, Rh or Ir, nor of an exchange between centres, a silylation, an addition to an oxo or a transfer of O.", "In 47 random cases with a rate, most of them small, a separate search from other random starts gave one over ten times higher in 1 (2%), by 300,000 times, and over ten times lower in 2.", "DFT refines only the potential's lowest saddle for a stage, unless that fails. "], "molecules": {"Co(EtCp)2": {"spin": "doublet", "other_spins_over_it_kJ_mol": {"quartet": {"ωB97M-V": 13.8, "PW6B95-D3(BJ)": 22.4, "PBE0-D3(BJ)": 17.1, "r²SCAN-D4": 60.4}}, "reacting_bonds": ["Co–C 2.08 Å, order 0.49; summed over that group's 5 donor atoms, 2.16"], "charges_e": ["Co +0.11"], "dipole_D": 0.55, "symmetry_number": 2}, "HCl": {"spin": "singlet", "reacting_bonds": ["H–Cl 1.28 Å, order 0.99"], "dipole_D": 1.26, "symmetry_number": 1}, "Co(EtCp)Cl": {"spin": "quartet", "reacting_bonds": ["Co–Cl 2.13 Å, order 1.01"], "charges_e": ["Co +0.31"], "dipole_D": 3.8, "symmetry_number": 1}, "EtCpH": {"spin": "singlet", "reacting_bonds": ["H–C 1.11 Å, order 0.92"], "dipole_D": 0.76, "symmetry_number": 1}}, "reaction_enthalpy_at_298_K_kJ_mol": {"ωB97M-V": -0.5, "PW6B95-D3(BJ)": 11.5, "PBE0-D3(BJ)": -2.7, "r²SCAN-D4": 45.3, "range": "48.0 kJ/mol, 320% of their mean size", "signs": "differ"}, "of_which_zero_point_kJ_mol": 7.7, "reaction_entropy_at_298_K_J_mol_K": 83.6, "ωB97M-V_reaction_free_energy_at_1_bar_kJ_mol": {"100 °C": -31.2, "200 °C": -38.4, "300 °C": -45.2, "400 °C": -51.8}, "paths": [{"whole_spin": "doublet", "tries": 272, "path": "The lowest found, which DFT didn't confirm whole, so it has no rate. A lower one may exist.", "stages": [{"no_saddle_in_DFT": "The potential has one between the reactants' complex and an intermediate. DFT converged no saddle from it.", "electronic_energy_of_the_potentials_saddle_over_the_free_reactants_kJ_mol": {"ωB97M-V": 71.8, "PW6B95-D3(BJ)": 58.7, "PBE0-D3(BJ)": 49.4, "r²SCAN-D4": 33.5, "range": "38.3 kJ/mol, 72% of their mean size", "signs": "agree"}}, {"imaginary_mode_cm-1": "77i", "enthalpy_over_the_free_reactants_at_298_K_kJ_mol": {"ωB97M-V": 78.1, "PW6B95-D3(BJ)": 76.0, "PBE0-D3(BJ)": 66.8, "r²SCAN-D4": 47.4, "range": "30.7 kJ/mol, 46% of their mean size", "signs": "agree"}, "of_which_zero_point_kJ_mol": 15.9, "entropy_at_298_K_J_mol_K": -153.8, "parting": ["Co–C 2.03 Å, order 0.48; summed over that group's 5 donor atoms, 1.96", "H–Cl 2.26 Å, order 0.13"], "forming": ["Co–Cl 3.47 Å, order 0.13", "H–C 1.11 Å, order 0.84"], "charge_on_the_first_reactants_atoms_e": 0.52, "spin_on_them": 0.97, "structure_Å": "Co 0.00 0.00 0.00; C 3.89 0.37 0.45; H 3.37 1.07 -0.22; H 4.03 0.87 1.43; H 4.89 0.19 0.02; C 3.12 -0.94 0.57; H 3.02 -1.45 -0.40; H 3.66 -1.65 1.23; C 1.74 -0.80 1.11; C 0.78 -1.98 1.18; H 1.10 -2.69 1.97; C -0.51 -1.28 1.54; H -1.48 -1.78 1.61; C -0.24 0.00 2.01; H -0.95 0.69 2.47; C 1.15 0.30 1.71; H 1.63 1.27 1.88; C -2.28 -2.24 -1.56; H -2.78 -3.04 -2.12; H -3.03 -1.80 -0.87; H -1.48 -2.70 -0.96; C -1.68 -1.20 -2.50; H -2.45 -0.83 -3.20; H -0.88 -1.68 -3.09; C -1.08 -0.01 -1.81; C 0.21 0.54 -2.01; H 0.98 0.09 -2.63; C 0.35 1.70 -1.17; H 1.24 2.32 -1.09; C -0.86 1.89 -0.46; H -1.08 2.68 0.26; C -1.72 0.80 -0.80; H -2.71 0.62 -0.39; Cl 1.40 -2.50 -1.96; H 0.77 -2.52 0.21"}], "lowest_complexes_found": [{"what": "the products' complex", "enthalpy_over_the_free_reactants_at_298_K_kJ_mol": {"ωB97M-V": -28.8, "PW6B95-D3(BJ)": -20.0, "PBE0-D3(BJ)": -32.9, "r²SCAN-D4": -41.6, "range": "21.6 kJ/mol, 70% of their mean size", "signs": "agree"}, "entropy_at_298_K_J_mol_K": -133.8, "parting": ["Co–C 2.12 Å, order 0.49; summed over that group's 5 donor atoms, 0.98", "H–Cl 2.82 Å, order 0.00"], "forming": ["Co–Cl 2.18 Å, order 0.87", "H–C 1.10 Å, order 0.90"], "charge_on_the_first_reactants_atoms_e": 0.24, "spin_on_them": 0.97}, {"what": "an intermediate that of the reacting bonds has only the old Co–C and the new H–C", "enthalpy_over_the_free_reactants_at_298_K_kJ_mol": {"ωB97M-V": 77.8, "PW6B95-D3(BJ)": 74.4, "PBE0-D3(BJ)": 62.5, "r²SCAN-D4": 44.6, "range": "33.2 kJ/mol, 51% of their mean size", "signs": "agree"}, "entropy_at_298_K_J_mol_K": -137.8, "parting": ["Co–C 2.05 Å, order 0.47; summed over that group's 5 donor atoms, 2.02", "H–Cl 2.09 Å, order 0.23"], "forming": ["Co–Cl 3.78 Å, order 0.05", "H–C 1.15 Å, order 0.76"], "charge_on_the_first_reactants_atoms_e": 0.52, "spin_on_them": 0.97}]}, {"whole_spin": "quartet", "tries": 224, "path": "The lowest found. A lower one may exist.", "stages": [{"saddle_between": "the reactants' complex and the products' complex, by descents in DFT", "imaginary_mode_cm-1": "94i", "enthalpy_over_the_free_reactants_at_298_K_kJ_mol": {"ωB97M-V": 51.7, "PW6B95-D3(BJ)": 55.2, "PBE0-D3(BJ)": 38.1, "r²SCAN-D4": 80.2, "range": "42.1 kJ/mol, 75% of their mean size", "signs": "agree"}, "of_which_zero_point_kJ_mol": 0.9, "entropy_at_298_K_J_mol_K": -125.1, "parting": ["Co–C 2.17 Å, order 0.42; summed over that group's 5 donor atoms, 1.24", "H–Cl 1.33 Å, order 0.82"], "forming": ["Co–Cl 2.89 Å, order 0.20", "H–C 1.83 Å, order 0.12"], "charge_on_the_first_reactants_atoms_e": -0.01, "spin_on_them": 2.97, "structure_Å": "Co 0.00 0.00 0.00; C 1.25 1.04 -3.85; H 2.27 1.42 -3.69; H 0.97 1.25 -4.89; H 0.57 1.63 -3.20; C 1.15 -0.45 -3.54; H 1.82 -1.01 -4.21; H 0.13 -0.81 -3.78; C 1.47 -0.81 -2.11; C 1.88 0.08 -1.08; H 2.13 1.13 -1.21; C 2.07 -0.69 0.13; H 2.49 -0.32 1.06; C 1.78 -2.04 -0.18; H 1.84 -2.88 0.51; C 1.44 -2.12 -1.55; H 1.25 -3.04 -2.12; C -2.44 1.35 -2.42; H -3.28 1.31 -3.14; H -1.73 0.56 -2.68; H -1.94 2.32 -2.55; C -2.94 1.17 -0.99; H -3.48 0.21 -0.90; H -3.68 1.96 -0.75; C -1.85 1.22 0.05; C -1.78 0.41 1.23; H -2.48 -0.38 1.50; C -0.66 0.84 2.00; H -0.33 0.41 2.95; C -0.03 1.91 1.30; H 0.87 2.43 1.61; C -0.76 2.14 0.11; H -0.52 2.89 -0.65; Cl -1.68 -2.06 -1.13; H -0.38 -2.22 -1.36"}]}], "rates": {"whole_spin": "quartet", "°C": [100, 200, 300, 400], "log10_rate_constant_cm3_per_molecule_and_s": {"ωB97M-V": [-20.3, -18.7, -17.6, -16.8], "PW6B95-D3(BJ)": [-20.8, -19.1, -17.9, -17.1], "PBE0-D3(BJ)": [-18.4, -17.2, -16.4, -15.8], "r²SCAN-D4": [-24.3, -21.8, -20.2, -19.1], "range": [5.9, 4.6, 3.8, 3.3]}, "ωB97M-V_log10_chance_per_collision": [-10.9, -9.3, -8.3, -7.6], "ωB97M-V_limited_at_300_°C_by": "a saddle", "ωB97M-V_tunnelling_factor_at_the_highest_saddle": [1.0, 1.0, 1.0, 1.0]}, "doubts": ["Some of these results are doubtful; see the notes after them."], "notes_on_the_results": {"doubts": ["On the potential the quartet saddle's descent towards the reactants stops in a strained form, about 41 kJ/mol over them. The way between the two wasn't sought, so the barrier may be higher.", "The rate is the quartet path's, which the reactants in their lowest spins can reach only by a change of spin. That crossing wasn't calculated, and can make it far slower."]}, "run_times": ["search over shapes, conformers and spins, with the learned potential OrbMol-v2 (33 atoms): 531 s on 16 vCPUs (AMD EPYC).", "ωB97X-D3(BJ) relaxations and vibrations, and single points in four functionals, in PySCF (33 atoms): 18,041 s on 16 vCPUs (AMD EPYC).", "search over shapes, conformers and spins, with the learned potential OrbMol-v2, 3 runs (2 to 18 atoms): 10 to 144 s each on 4 vCPUs (AMD EPYC).", "ωB97X-D3(BJ) relaxations and vibrations, and single points in four functionals, in PySCF, 2 runs (2 to 17 atoms): 8 to 633 s each on 4 vCPUs (AMD EPYC).", "ωB97X-D3(BJ) relaxations and vibrations, and single points in four functionals, in PySCF (18 atoms): 6,237 s on 8 vCPUs (AMD EPYC).", "search for a reaction's path, with the learned potential OrbMol-v2, 4 runs (35 atoms): 1,957 to 2,756 s each on 16 vCPUs (AMD EPYC).", "ωB97X-D3(BJ) saddle search and vibrations, and single points in four functionals, in PySCF, 3 runs (35 atoms): 9,861 to 40,745 s each on 16 vCPUs (AMD EPYC, Intel Xeon).", "ωB97X-D3(BJ) relaxation of a complex, its vibrations, and single points in four functionals, in PySCF, 2 runs (35 atoms): 12,444 to 14,575 s each on 16 vCPUs (AMD EPYC, Intel Xeon)."]}